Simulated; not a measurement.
{"formula": "Ba2La2Ge4O13", "space_group": "C2/c", "property": "Bader charges", "method": {"name": "r²SCAN, with Bader's analysis of the density", "program": "our DFT code", "known_error": "In our tests on over 100 crystals, our DFT code's and VASP's mean charges of an element differed by 0.01 e in the median, and by about 0.3 e at most, in perchlorates, where our DFT code's match a calculation with all the electrons."}, "notes": ["A Bader charge is not an oxidation state: in a salt it's usually smaller, and in an alloy it also counts how the atoms share the space.", "Our own script averages the atoms' charges, and gives any maximum of the density on a bond between two like atoms of a non-metal or metalloid to those atoms.", "The remaining notes are on the crystal's structure and ground state.", "The gap in r²SCAN is typically 20 to 30% too narrow, by our tests."], "values": {"mean_charges_e": {"Ba": 1.66, "La": 2.23, "Ge": 2.42, "O": -1.34}, "mean_basin_volumes_Å3": {"Ba": 24.4, "La": 18.5, "Ge": 8.1, "O": 15.6}}, "structure": {"cell": {"a": 13.435, "b": 5.482, "c": 18.108, "beta": 105.72}, "sites": [["Ba", "8f", 0.1564, 0.007, 0.3327], ["La", "8f", 0.1189, 0.0124, 0.0882], ["Ge", "8f", 0.0664, 0.4542, 0.6867], ["Ge", "8f", 0.1188, 0.4657, 0.4584], ["O", "4e", 0, 0.6786, 0.25], ["O", "8f", 0.0142, 0.343, 0.9036], ["O", "8f", 0.0706, 0.1681, 0.4621], ["O", "8f", 0.0753, 0.2341, 0.1938], ["O", "8f", 0.166, 0.4097, 0.049], ["O", "8f", 0.1753, 0.2736, 0.7], ["O", "8f", 0.2009, 0.4573, 0.3984]], "relaxed_in": "r²SCAN", "starting_structure": "a guess, made by putting other elements into another crystal's structure, and relaxing or resizing it with learned potentials"}, "ground_state": {"method": "r²SCAN", "program": "our DFT code", "energy_above_hull_meV_per_atom": 0, "magnetic_order": "none"}, "run_times": {"this_property": ["Our DFT code, r²SCAN single point with Bader charges (42 atoms, 80 k-points): 41 s on 16 vCPUs (AMD EPYC)."]}}